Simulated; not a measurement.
{"reaction": "Ti(N(CH3)2)4 + N2H4 → Ti(N(CH3)2)3(NH2NH) + HN(CH3)2", "what": "Protolysis in the gas: the NH2NH of N2H4 takes the place of N(CH3)2 on Ti, and that leaves with its H.", "about": "One reaction of two uncharged molecules in the gas. The first is a precursor for atomic layer or chemical vapour deposition, a fragment of one or the product of its earlier exchanges, and the other a co-reactant, etchant, by-product or radical that it may meet. Such reactions run where doses overlap, and are only analogues of those on a surface. The reaction was listed by rule, so the same pair may react faster in another way, and its molecules may never have been made. Each is taken as a monomer, though some, such as BH3 and many of Al's, dimerise. Formulas show which atoms are joined, and no multiple bonds.", "method": {"program": "PySCF 2.15.1, in Gaussian basis sets with density fitting. Elements beyond Kr have scalar-relativistic core potentials, and lighter ones no relativity.", "search": "The learned potential OrbMol-v2 searched each molecule's shapes, conformers and spins. It sought the path from random guesses with the bonds half made, and by drawing the free molecules together, and followed each saddle down on both sides. Isomers of one complex are taken to interconvert freely.", "structures": "The lowest few forms of each molecule and the lowest path's saddles were relaxed in ωB97X-D3(BJ), in def2-TZVP with def2-SVP on C and H. So were that path's intermediates, and the reactants' complex and the deepest one where the potential binds them by over 34 kJ/mol, in one whole spin. That functional also gave the harmonic vibrations (by finite differences), the dipoles, the Mayer bond orders and the Hirshfeld charges, whose free atoms are spherical, spin-restricted Hartree–Fock ones.", "energies": "Single points on those structures in def2-TZVPD, with no counterpoise correction. ωB97M-V is the main method, and each molecule has the spin that is lowest in it. Open shells are unrestricted, and so is a singlet saddle, pair's complex or molecule with a partly filled d shell, where ωB97X-D3(BJ) finds that lower. Those states were tested for stability only in that functional, from which the others start. The d⁰ molecules of Cr, Ru and Os were tested too, unless a doubt says otherwise, but are taken as open shells only where all four functionals prefer that by 8 kJ/mol or more, since exact exchange favours it. Other singlet molecules are restricted and untested. r²SCAN has no exact exchange, and usually puts barriers too low. Spin–orbit coupling is left out, but for the levels of free O, OH and halogen atoms, which are from separate first-order PBE0 runs in our DFT code.", "thermal_terms": "Ideal gases at 1 bar, of rigid rotors with unscaled harmonic vibrations, each in one conformer. The entropy of modes under about 100 cm⁻¹ is damped by Grimme's formula. All the methods share these terms.", "rates": "Transition-state theory from the free reactants over each saddle, with Eckart's tunnelling. That is in series with their meeting, as hard spheres 5 Å across, and with the products' parting, by detailed balance with such a meeting (or for a single product, with its falling apart at kT/h). They're forward rates, in the limit of high pressure, with any complex in a steady state. An error of 10 kJ/mol changes one eightfold at 300 °C. The shared entropies' error can be tenfold too, and isn't in the spread."}, "known_errors": ["Against measurements on small molecules, ωB97M-V missed three of our five marks. Its reaction enthalpies are off by 7 kJ/mol on average (8%) in 27 cases with no transition metal, which passed, and by 20 (24%) in 14 with one, which missed. Its 16 rates of abstraction are off threefold on average, which passed. Its 12 other rates are off twentyfold, and their changes between like cases by 106%, which missed. The worst are its only two of transition metals: Ti(NMe2)4 with NH3 is ten million times too slow, for no known reason, and Fe(CO)4 with H2, which changes spin, 20,000 times too fast. Its 20 activation energies are off by 7 kJ/mol (42%), which missed. In that order CCSD(T), which lacks that Ti case, is off by 6%, 16%, elevenfold, eightfold and 21%. Four more cases have no calculated rate. Nearly all the rates are of silanes and germanes, and none is of Mo, W, Ru, Rh or Ir, nor of an exchange between centres, a silylation, an addition to an oxo or a transfer of O.", "In 47 random cases with a rate, most of them small, a separate search from other random starts gave one over ten times higher in 1 (2%), by 300,000 times, and over ten times lower in 2.", "DFT refines only the potential's lowest saddle for a stage, unless that fails. "], "molecules": {"Ti(N(CH3)2)4": {"spin": "singlet", "reacting_bonds": ["Ti–N 1.90 Å, order 0.96"], "dipole_D": 0.0, "symmetry_number": 2}, "N2H4": {"spin": "singlet", "reacting_bonds": ["H–N 1.02 Å, order 0.99"], "dipole_D": 2.04, "symmetry_number": 2}, "Ti(N(CH3)2)3(NH2NH)": {"spin": "singlet", "reacting_bonds": ["Ti–N 1.92 Å, order 0.84; summed over that group's 2 donor atoms, 1.14"], "dipole_D": 2.45, "symmetry_number": 1}, "HN(CH3)2": {"spin": "singlet", "reacting_bonds": ["H–N 1.01 Å, order 0.98"], "dipole_D": 1.07, "symmetry_number": 1}}, "reaction_enthalpy_at_298_K_kJ_mol": {"ωB97M-V": -12.6, "PW6B95-D3(BJ)": -12.2, "PBE0-D3(BJ)": -10.0, "r²SCAN-D4": -12.3, "range": "2.6 kJ/mol, 22% of their mean size", "signs": "agree"}, "of_which_zero_point_kJ_mol": 1.6, "reaction_entropy_at_298_K_J_mol_K": 11.5, "ωB97M-V_reaction_free_energy_at_1_bar_kJ_mol": {"100 °C": -17.4, "200 °C": -19.3, "300 °C": -21.3, "400 °C": -23.4}, "paths": [{"whole_spin": "singlet", "tries": 224, "path": "The lowest found. A lower one may exist.", "stages": [{"saddle_between": "the reactants' complex and the products' complex, by descents on the potential, whose saddle is like this one", "imaginary_mode_cm-1": "1082i", "enthalpy_over_the_free_reactants_at_298_K_kJ_mol": {"ωB97M-V": 30.2, "PW6B95-D3(BJ)": 30.8, "PBE0-D3(BJ)": 27.8, "r²SCAN-D4": 19.0, "range": "11.8 kJ/mol, 44% of their mean size", "signs": "agree"}, "of_which_zero_point_kJ_mol": 0.6, "entropy_at_298_K_J_mol_K": -204.6, "parting": ["Ti–N 2.18 Å, order 0.52", "H–N 1.19 Å, order 0.56"], "forming": ["Ti–N 2.23 Å, order 0.46; summed over that group's 2 donor atoms, 0.73", "H–N 1.37 Å, order 0.37"], "charge_on_the_first_reactants_atoms_e": -0.14, "structure_Å": "Ti 0.00 0.00 0.00; C -2.60 -0.36 1.42; H -3.30 -1.14 1.06; H -3.20 0.37 2.00; H -1.90 -0.84 2.12; N -1.89 0.27 0.33; C -2.80 0.96 -0.55; H -3.64 0.31 -0.86; H -3.26 1.85 -0.07; H -2.29 1.29 -1.47; C 0.47 -2.25 1.86; H 1.45 -2.77 1.96; H -0.10 -2.74 1.05; H -0.08 -2.42 2.81; N 0.64 -0.84 1.59; C 1.28 -0.19 2.72; H 2.25 -0.67 2.95; H 1.46 0.87 2.52; H 0.66 -0.27 3.64; C 1.96 0.48 -2.43; H 2.64 1.24 -2.87; H 0.97 0.59 -2.91; H 2.36 -0.51 -2.72; N 1.83 0.65 -0.99; C 3.11 0.52 -0.33; H 3.87 1.22 -0.74; H 3.01 0.73 0.75; H 3.54 -0.50 -0.42; C -1.45 -2.13 -1.60; H -1.63 -3.11 -1.11; H -2.31 -1.48 -1.39; H -1.42 -2.32 -2.69; N -0.22 -1.52 -1.14; C 0.91 -2.37 -1.44; H 1.06 -2.50 -2.53; H 0.77 -3.38 -1.01; H 1.84 -1.96 -1.01; N 0.00 2.17 -0.53; H -0.57 2.92 -0.88; H 1.06 1.77 -0.90; N 0.19 2.19 0.87; H 0.85 2.89 1.18; H -0.69 2.27 1.37"}], "lowest_complexes_found": [{"what": "the products' complex", "enthalpy_over_the_free_reactants_at_298_K_kJ_mol": {"ωB97M-V": -45.1, "PW6B95-D3(BJ)": -42.8, "PBE0-D3(BJ)": -38.1, "r²SCAN-D4": -42.0, "range": "7.0 kJ/mol, 17% of their mean size", "signs": "agree"}, "entropy_at_298_K_J_mol_K": -188.2, "parting": ["Ti–N 2.36 Å, order 0.31", "H–N 2.61 Å, order 0.00"], "forming": ["Ti–N 1.96 Å, order 0.99; summed over that group's 2 donor atoms, 1.04", "H–N 1.02 Å, order 0.93"], "charge_on_the_first_reactants_atoms_e": 0.05}]}], "rates": {"°C": [100, 200, 300, 400], "log10_rate_constant_cm3_per_molecule_and_s": {"ωB97M-V": [-20.9, -19.8, -19.0, -18.4], "PW6B95-D3(BJ)": [-20.9, -19.9, -19.1, -18.5], "PBE0-D3(BJ)": [-20.5, -19.5, -18.8, -18.2], "r²SCAN-D4": [-19.3, -18.6, -18.0, -17.5], "range": [1.6, 1.3, 1.1, 1.0]}, "ωB97M-V_log10_chance_per_collision": [-11.5, -10.5, -9.7, -9.2], "ωB97M-V_limited_at_300_°C_by": "a saddle", "ωB97M-V_tunnelling_factor_at_the_highest_saddle": [2.2, 1.6, 1.4, 1.3]}, "run_times": ["search over shapes, conformers and spins, with the learned potential OrbMol-v2, 2 runs (33 to 37 atoms): 112 to 132 s each on 16 vCPUs (AMD EPYC, Intel Xeon).", "ωB97X-D3(BJ) relaxations and vibrations, and single points in four functionals, in PySCF, 2 runs (33 to 37 atoms): 4,166 to 5,897 s each on 16 vCPUs (Intel Xeon).", "search over shapes, conformers and spins, with the learned potential OrbMol-v2, 2 runs (6 to 10 atoms): 16 to 25 s each on 4 vCPUs (AMD EPYC).", "ωB97X-D3(BJ) relaxations and vibrations, and single points in four functionals, in PySCF, 2 runs (6 to 10 atoms): 35 to 95 s each on 4 vCPUs (AMD EPYC).", "search for a reaction's path, with the learned potential OrbMol-v2 (43 atoms): 4,065 s on 16 vCPUs (AMD EPYC).", "ωB97X-D3(BJ) saddle search and vibrations, and single points in four functionals, in PySCF (43 atoms): 6,315 s on 32 vCPUs (AMD EPYC).", "ωB97X-D3(BJ) relaxation of a complex, its vibrations, and single points in four functionals, in PySCF (43 atoms): 7,631 s on 32 vCPUs (AMD EPYC).", "search for a reaction's path, with the learned potential OrbMol-v2 (43 atoms): 2,213 s on 32 vCPUs (AMD EPYC)."]}